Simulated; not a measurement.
{"formula": "Ra2CaUO6", "space_group": "C2/m", "property": "Bader charges", "method": {"name": "r²SCAN, with Bader's analysis of the density", "program": "our DFT code", "known_error": "In our tests on over 100 crystals, our DFT code's and VASP's mean charges of an element differed by 0.01 e in the median, and by about 0.3 e at most, in perchlorates, where our DFT code's match a calculation with all the electrons."}, "notes": ["A Bader charge is not an oxidation state: in a salt it's usually smaller, and in an alloy it also counts how the atoms share the space.", "Our own script averages the atoms' charges, and gives any maximum of the density on a bond between two like atoms of a non-metal or metalloid to those atoms.", "The values leave out spin–orbit coupling.", "The remaining notes are on the crystal's structure and ground state.", "Nearly all the compounds of Ra from which the hull is built are copies of like elements' compounds, so a missing competing phase is likelier than usual.", "Where empty 5f levels set the gap, that in r²SCAN can be far narrower than a hybrid functional's, and we haven't tested it against measurement.", "With spin–orbit coupling a gap in r²SCAN is usually too narrow, so it needn't be nearer the real one than the gap without."], "values": {"mean_charges_e": {"Ra": 1.63, "Ca": 1.58, "U": 2.91, "O": -1.29}, "mean_basin_volumes_Å3": {"Ra": 27.1, "Ca": 11.4, "U": 13.8, "O": 15.0}}, "structure": {"cell": {"a": 10.752, "b": 6.199, "c": 6.241, "beta": 125.43}, "sites": [["Ra", "4i", 0.25, 0, 0.7482], ["Ca", "2a", 0, 0, 0], ["U", "2d", 0, 0.5, 0.5], ["O", "4i", 0.2641, 0, 0.218], ["O", "8j", 0.0242, 0.2631, 0.2886]], "relaxed_in": "r²SCAN", "starting_structure": "a guess, made by putting other elements into another crystal's structure, with its cell estimated from like compounds, by learned potentials and a fit to DFT's volumes"}, "ground_state": {"method": "r²SCAN", "program": "our DFT code", "energy_above_hull_meV_per_atom": 0, "magnetic_order": "none"}, "notes_on_the_results": {"notes": ["The remaining notes are on the crystal's structure and ground state.", "The crystal's relaxation began in space group P2_1/c with 20 atoms in the primitive cell, and ended within 0.03 Å of the higher symmetry of space group C2/m."]}, "run_times": {"this_property": ["Our DFT code, r²SCAN single point with Bader charges (10 atoms, 6×6×6 k-mesh): 21 s on 4 vCPUs (Intel Xeon)."]}}